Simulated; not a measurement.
{"series": "Ag in place of W at the dislocations of W", "what_changes": "the dislocation", "about": "These values are gathered from the members' own records, and the series may have further members that aren't given here. A pair of members is compared in the methods that have both. The methods disagree on it if two put it in opposite orders, each by more than any stated margin, and it's otherwise too close to tell if one is within that margin. Signs are counted likewise. A percentage is null where the mean size is within the margin. Agreement between methods doesn't show that they're right.", "quantities": [{"quantity": "the binding energy at the best place found, in eV (positive for attraction)", "methods_and_checks": ["Plane-wave PAW DFT, on periodic arrays of dislocations 1 to 4 nm apart. PBEsol relaxed the structures, or RPBE those of Fe, Co and Ni, and the other methods are single points. This kind of calculation narrowly missed its check against measurements. r²SCAN gave 9 of 13 bindings within a factor of 1.5 (median error 18%), while H in Al, N in Fe, O in Ta and Ag in Al were 36 to 70% too weak. Differences between like cases had 13 of 16 signs right, but a median error of 53%, where 50% was allowed. That covers only the hosts Al, Fe, Ni, Cu, Ag, Ta and W."], "members": [{"member": "1/2⟨111⟩ 71° mixed dislocation", "PBEsol": 1.07, "r²SCAN": 1.12, "RPBE": 1.07}, {"member": "1/2⟨111⟩ edge dislocation", "PBEsol": 1.23, "r²SCAN": 1.39, "RPBE": 1.31}, {"member": "1/2⟨111⟩ screw dislocation", "PBEsol": 1.04, "r²SCAN": 1.07, "RPBE": 0.97}, {"member": "⟨100⟩ edge dislocation", "PBEsol": 1.67, "r²SCAN": 1.76, "RPBE": 1.68}], "agreement": {"margin": 0.03, "all methods": {"on_each_member's_sign": {"agree": 4, "disagree": 0}, "on_each_pair's_order": {"agree": 5, "disagree": 0, "too_close_to_tell": 1}}, "r²SCAN against PBEsol": {"on_each_member's_sign": {"agree": 4, "disagree": 0}, "on_each_pair's_order": {"agree": 5, "disagree": 0, "too_close_to_tell": 1}, "mean_difference": 0.0825, "mean_absolute_difference_as_percent_of_the_mean_size": 6.6, "mean_absolute_difference_in_changes_between_members_as_percent_of_their_mean_size": 21.0}, "RPBE against PBEsol": {"on_each_member's_sign": {"agree": 4, "disagree": 0}, "on_each_pair's_order": {"agree": 5, "disagree": 0, "too_close_to_tell": 1}, "mean_difference": 0.005, "mean_absolute_difference_as_percent_of_the_mean_size": 3.2, "mean_absolute_difference_in_changes_between_members_as_percent_of_their_mean_size": 22.4}}}]}